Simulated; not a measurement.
{"material": "Pnma PdSi(011) on P6₃/mmc YCuO₂(10-10)", "family": "metals on semiconductors and insulators", "design": {"substrate": "YCuO2", "film": "PdSi", "fit": 1}, "method": "One abrupt interface between two stoichiometric slabs in vacuum, at 0 K, with the film strained to the substrate. Indices are on the axes of each space group's standard setting. Each crystal was relaxed beforehand in r²SCAN+rVV10 in VASP. The learned potential PET-MAD ranked its faces and endings, and with D3 chose the arrangement, and but for magnetic metals and some other magnets set the film's thinning and inner displacements and each slab's far face, which DFT holds as they are. r²SCAN+rVV10 in our DFT code (PAW, 480 eV, dipole correction) relaxed up to 6 Å on each side of the interface, and the same atoms of each slab alone, for up to three pairs of endings. The values are those of the pair with the highest work of separation less the cost of its two cuts, which is the potential's less what the bare slabs gain in DFT. Band edges are those of the unstrained bulk crystals in HSE06, plus any spin–orbit shift from r²SCAN in VASP, lined up by the atoms' potentials in each slab's middle, and followed to the interface along any field there.", "check_against_measurements": {"summary": "The barriers were compared with published measurements on 249 pairs, whatever face was measured and with a pair's two barriers related by its measured gap, and were 0.45 eV off for electrons and 0.53 for holes (root mean square), with the largest misses on wide gaps. Their differences between two substrates under one metal beat predicting none, though for electrons only narrowly without the gaps of over 5 eV, but those between two metals on one substrate didn't: they were 0.44 eV off against 0.38, though 70% of those measured at 0.2 eV or more had the right sign. The works were compared with those of 62 pairs, mostly from liquid drops on ceramics or glass and then raised by 28% (the median by which the solid metals' calculated surface energies exceed their liquids' measured surface tensions), and were 0.76 J/m² too high on average, most of all on nitrides, SiC and diamond, and their differences were worse than predicting none (1.04 against 0.54 J/m²). The dipole is unchecked. Where two metals' barriers were calculated to differ by 0.65 eV or more, the measured difference was typically a third of that, so a ranking of metals is the calculation's, and may not hold in real contacts. The 25 electron barriers that were calculated at 0.6 eV or less, with 1.5 eV or more for holes, were 0.5 eV too low on average. About a fifth of the library was added after this comparison: most of its magnets, ordered alloys and semimetals, every crystal of over 24 atoms, and those with Pr, Nd or a noble gas. Eleven electron barriers with those metals, seven of them Cr's, were then 0.77 eV off, or 0.43 without Cr on BN, which was 2.2 eV too low. Three more were stopped unfinished.", "properties": {"electron barrier": {"bar": "missed, with an error in a change of substrate of 0.63 eV, against a bar of 0.40 and 1.31 for predicting no change", "least_change_taken_as_resolved": "0.65 eV"}, "hole barrier": {"bar": "missed, with an error in a change of substrate of 0.80 eV, against a bar of 0.40 and 1.71 for predicting no change", "least_change_taken_as_resolved": "0.8 eV"}}, "failed": {"a barrier's change between two metals on one substrate": "an error of 0.44 eV, against a bar of 0.40 and 0.38 for predicting no change", "work of separation": "an error in a change of 1.04 J/m², against a bar of 0.45 and 0.54 for predicting no change"}}, "known_limit": "Against measurements of liquid metals on crystals with a gap, this method's works of separation did worse than predicting no change. They are those of ideal, clean faces, and can be many times the measured ones, above all on diamond, SiC and nitrides.", "warnings": ["Nothing tests how far the two crystals would react in time, or whether this interface could be grown. Other faces, endings or oxygen contents can give very different values."], "caution": "Some of these results are doubtful; see the notes after them.", "substrate": {"formula": "YCuO2", "space_group": "P6_3/mmc", "lattice_lengths_A": [3.519, 3.519, 11.347], "face": "(10-10)", "cells_in_the_ending": 1, "outer_planes_before_relaxing": "CuO₂, Y₂ at 1.0 Å, CuO₂ at 2.0 Å", "on_the_relaxed_bare_face": "each element's outermost atom lies at a depth of 0.0 Å for O, 0.0 Å for Cu and 0.9 Å for Y", "hse06_gap_eV": 3.93, "r2scan_rvv10_gap_without_spin_orbit_coupling_eV": 2.94, "spin_orbit_coupling_included": true, "bare_ionisation_energy_eV": 5.76, "bare_electron_affinity_eV": 1.83}, "film": {"formula": "PdSi", "space_group": "Pnma", "lattice_lengths_A": [5.599, 3.411, 6.148], "face": "(011)", "cells_in_the_ending": 1, "outer_planes_before_relaxing": "Si₂, Pd₂ at 0.8 Å, Pd₂ at 1.1 Å, Si₂ at 1.9 Å", "on_the_relaxed_bare_face": "each element's outermost atom lies at a depth of 0.0 Å for Si and 0.8 Å for Pd", "note": "The lattice lengths are the unstrained crystal's, and the bare levels the strained film's.", "bare_work_function_eV": 4.82}, "fit": "2 cells of PdSi(011) on 2 of YCuO₂(10-10), with [01-1] along [1-210], in 79.9 Å² and 160 atoms; the film is strained by +1.3% and +0.1% in the plane and −0.7% along its normal", "values": {"electron_barrier_eV": 1.4, "hole_barrier_eV": 2.53, "work_of_separation_J_per_m2": 1.58, "shortest_distance_across_A": 1.66, "interface_dipole_eV": 1.59}, "standard_errors": {}, "definitions": {"electron_barrier_eV": "The substrate's conduction edge less the Fermi level.", "hole_barrier_eV": "The Fermi level less the substrate's valence edge.", "work_of_separation_J_per_m2": "The energy to part the interface into two relaxed slabs, with the film still strained.", "shortest_distance_across_A": "The shortest distance between an atom of the substrate and one of the film.", "interface_dipole_eV": "How far joining raises the film's levels against the substrate's, from where a common vacuum level puts them."}, "search": ["the learned potential PET-MAD, with D3's dispersion, relaxed 32 placings, and has a work of separation of 1.67 J/m² for this one", "YCuO₂ ends, before relaxing and in one cell of its face, in CuO₂, Y₂ at 1.0 Å, CuO₂ at 2.0 Å", "PdSi ends, before relaxing and in one cell of its face, in Si₂, Pd₂ at 0.8 Å, Pd₂ at 1.1 Å, Si₂ at 1.9 Å"], "other_endings": [], "bonding": "shortest distance across 1.66 Å (Si–O, the film's atom first); contacts within 1.17 times their covalent radii and 0.7 Å of both atoms' shortest: Si–O 3.8 per nm² at 1.66–1.70 Å, Si–Cu 3.8 per nm² at 2.32–2.48 Å, Pd–Cu 8.8 per nm² at 2.47–2.97 Å, Si–Y 2.5 per nm² at 3.35–3.41 Å, Pd–Y 2.5 per nm² at 3.62–3.73 Å", "structure": {"cell_A": [[7.038, 0.0, 0.0], [0.0, 11.347, 0.0], [0.0, 0.0, 43.2]], "symbols": "Cu O O Y Y Cu O O Cu O O Y Y Cu O O Cu O O Y Y Cu O O Cu O O Y Y Cu O O Cu O O Y Y Cu O O Cu O O Y Y Cu O O Cu O O Y Y Cu O O Cu O O Y Y Cu O O Cu O O Y Y Cu O O Cu O O Y Y Cu O O Cu O O Y Y Cu O O Cu O O Y Y Cu O O Si Si Pd Pd Pd Pd Si Si Si Si Pd Pd Pd Pd Si Si Si Si Pd Pd Pd Pd Si Si Si Si Pd Pd Pd Pd Si Si Si Si Pd Pd Pd Pd Si Si Si Si Pd Pd Pd Pd Si Si Si Si Pd Pd Pd Pd Si Si Si Si Pd Pd Pd Pd Si Si", "substrate_atoms": 96, "positions_from_the_learned_potential_A": [[0.0, 2.83, 6.99], [0.0, 1.03, 6.96], [7.03, 4.64, 6.96], [1.76, 0.18, 7.88], [1.76, 5.49, 7.88], [3.52, 8.51, 8.95], [3.52, 10.32, 8.86], [3.52, 6.7, 8.85], [1.76, 2.84, 9.91], [1.76, 1.03, 9.92], [1.76, 4.65, 9.92], [0.0, 11.31, 10.9], [7.04, 5.71, 10.9], [1.76, 8.51, 11.92], [1.76, 10.32, 11.92], [1.76, 6.7, 11.92], [0.0, 2.84, 12.94], [0.0, 1.02, 12.94], [0.0, 4.65, 12.94], [1.76, 0.0, 13.95], [1.76, 5.67, 13.95], [3.52, 8.51, 14.97], [3.52, 10.32, 14.97], [3.52, 6.7, 14.97], [1.76, 2.84, 15.99], [1.76, 1.02, 15.99], [1.76, 4.65, 15.99], [0.0, 0.0, 17.0], [0.0, 5.67, 17.0], [1.76, 8.51, 18.02], [1.76, 10.32, 18.02], [1.76, 6.7, 18.02], [0.01, 2.84, 19.07], [0.01, 1.03, 19.06], [0.01, 4.67, 19.08], [1.76, 11.3, 20.03], [1.76, 5.72, 20.03], [3.54, 8.52, 21.15], [3.54, 10.34, 21.15], [3.52, 6.7, 21.18], [1.74, 2.85, 22.02], [1.74, 1.06, 22.02], [1.76, 4.65, 22.09], [0.09, 0.04, 23.11], [0.01, 5.62, 23.06], [1.81, 9.3, 25.34], [1.77, 10.16, 23.68], [1.77, 6.63, 24.08], [3.52, 2.83, 6.99], [3.52, 1.03, 6.96], [3.51, 4.64, 6.96], [5.28, 0.18, 7.88], [5.27, 5.49, 7.88], [0.0, 8.51, 8.95], [0.0, 10.32, 8.86], [7.04, 6.7, 8.85], [5.28, 2.84, 9.91], [5.28, 1.03, 9.92], [5.28, 4.65, 9.92], [3.52, 11.31, 10.9], [3.52, 5.71, 10.9], [5.28, 8.51, 11.92], [5.28, 10.32, 11.92], [5.28, 6.7, 11.92], [3.52, 2.84, 12.94], [3.52, 1.02, 12.94], [3.52, 4.65, 12.94], [5.28, 0.0, 13.95], [5.28, 5.67, 13.95], [7.04, 8.51, 14.97], [7.04, 10.32, 14.97], [7.04, 6.7, 14.97], [5.28, 2.84, 15.99], [5.28, 1.02, 15.99], [5.28, 4.65, 15.99], [3.52, 0.0, 17.0], [3.52, 5.67, 17.0], [5.28, 8.51, 18.02], [5.28, 10.32, 18.02], [5.28, 6.7, 18.02], [3.51, 2.84, 19.07], [3.5, 1.03, 19.06], [3.51, 4.67, 19.08], [5.28, 0.01, 20.05], [5.28, 5.7, 20.03], [7.02, 8.52, 21.11], [7.02, 10.33, 21.14], [7.03, 6.7, 21.18], [5.29, 2.83, 22.0], [5.29, 1.03, 22.04], [5.28, 4.64, 22.05], [3.42, 0.08, 23.1], [3.51, 5.6, 23.06], [5.0, 9.42, 25.29], [5.27, 11.2, 24.44], [5.28, 6.19, 24.29], [0.76, 4.35, 36.24], [4.29, 3.44, 36.24], [2.9, 5.3, 35.52], [6.41, 8.16, 35.52], [5.71, 5.24, 35.23], [2.2, 2.55, 35.24], [0.77, 6.33, 34.66], [4.29, 7.13, 34.66], [2.22, 4.31, 33.46], [5.74, 3.48, 33.46], [4.34, 5.34, 32.71], [0.82, 8.11, 32.71], [0.17, 5.31, 32.42], [3.69, 2.48, 32.42], [2.27, 6.3, 31.65], [5.79, 7.16, 31.65], [3.82, 4.31, 30.57], [0.28, 3.47, 30.57], [5.93, 5.31, 29.76], [2.44, 8.12, 29.76], [1.76, 5.26, 29.49], [5.27, 2.51, 29.49], [3.86, 6.29, 28.8], [0.36, 7.11, 28.77], [5.31, 4.26, 27.52], [1.79, 3.41, 27.5], [0.35, 5.35, 26.93], [3.8, 8.02, 26.98], [3.19, 5.27, 26.75], [6.73, 2.45, 26.61], [5.29, 6.36, 25.93], [1.76, 6.95, 25.72], [0.76, 10.02, 36.24], [4.29, 9.11, 36.24], [2.9, 10.97, 35.52], [6.41, 2.48, 35.52], [5.71, 10.91, 35.23], [2.2, 8.22, 35.24], [0.77, 0.66, 34.66], [4.29, 1.45, 34.66], [2.22, 9.98, 33.46], [5.74, 9.15, 33.46], [4.34, 11.01, 32.71], [0.82, 2.44, 32.71], [0.17, 10.98, 32.42], [3.69, 8.15, 32.42], [2.27, 0.63, 31.65], [5.79, 1.48, 31.65], [3.82, 9.99, 30.57], [0.31, 9.13, 30.57], [5.93, 11.0, 29.82], [2.39, 2.47, 29.8], [1.76, 10.96, 29.5], [5.3, 8.17, 29.47], [3.86, 0.69, 28.81], [0.35, 1.49, 28.73], [5.29, 9.96, 27.66], [1.73, 9.17, 27.66], [0.34, 11.07, 27.02], [3.91, 2.39, 26.86], [3.17, 11.02, 26.81], [6.72, 8.13, 26.72], [5.32, 0.59, 25.98], [1.83, 1.52, 25.73]], "relaxed_positions_A": [[0.0, 2.83, 6.99], [0.0, 1.03, 6.96], [7.03, 4.64, 6.96], [1.76, 0.18, 7.88], [1.76, 5.49, 7.88], [3.52, 8.51, 8.95], [3.52, 10.32, 8.86], [3.52, 6.7, 8.85], [1.76, 2.84, 9.91], [1.76, 1.03, 9.92], [1.76, 4.65, 9.92], [0.0, 11.31, 10.9], [7.04, 5.71, 10.9], [1.76, 8.51, 11.92], [1.76, 10.32, 11.92], [1.76, 6.7, 11.92], [0.0, 2.84, 12.94], [0.0, 1.02, 12.94], [0.0, 4.65, 12.94], [1.76, 0.0, 13.95], [1.76, 5.67, 13.95], [3.52, 8.51, 14.97], [3.52, 10.32, 14.97], [3.52, 6.7, 14.97], [1.76, 2.84, 15.99], [1.76, 1.02, 15.99], [1.76, 4.65, 15.99], [0.0, 0.0, 17.0], [0.0, 5.67, 17.0], [1.76, 8.51, 18.02], [1.76, 10.32, 18.02], [1.76, 6.7, 18.02], [0.03, 2.85, 19.07], [0.02, 1.04, 19.03], [0.01, 4.67, 19.07], [1.76, 11.28, 20.04], [1.76, 5.72, 20.06], [3.53, 8.5, 21.11], [3.55, 10.31, 21.09], [3.53, 6.68, 21.19], [1.76, 2.84, 21.96], [1.76, 1.05, 21.97], [1.75, 4.62, 22.07], [0.1, 0.03, 23.09], [0.02, 5.58, 23.11], [1.86, 9.41, 25.28], [1.76, 10.1, 23.52], [1.77, 6.68, 23.98], [3.52, 2.83, 6.99], [3.52, 1.03, 6.96], [3.51, 4.64, 6.96], [5.28, 0.18, 7.88], [5.27, 5.49, 7.88], [0.0, 8.51, 8.95], [0.0, 10.32, 8.86], [7.04, 6.7, 8.85], [5.28, 2.84, 9.91], [5.28, 1.03, 9.92], [5.28, 4.65, 9.92], [3.52, 11.31, 10.9], [3.52, 5.71, 10.9], [5.28, 8.51, 11.92], [5.28, 10.32, 11.92], [5.28, 6.7, 11.92], [3.52, 2.84, 12.94], [3.52, 1.02, 12.94], [3.52, 4.65, 12.94], [5.28, 0.0, 13.95], [5.28, 5.67, 13.95], [7.04, 8.51, 14.97], [7.04, 10.32, 14.97], [7.04, 6.7, 14.97], [5.28, 2.84, 15.99], [5.28, 1.02, 15.99], [5.28, 4.65, 15.99], [3.52, 0.0, 17.0], [3.52, 5.67, 17.0], [5.28, 8.51, 18.02], [5.28, 10.32, 18.02], [5.28, 6.7, 18.02], [3.49, 2.85, 19.07], [3.5, 1.04, 19.03], [3.51, 4.67, 19.07], [5.28, 0.02, 20.05], [5.28, 5.7, 20.06], [7.03, 8.51, 21.1], [7.01, 10.32, 21.08], [7.03, 6.69, 21.19], [5.29, 2.81, 21.98], [5.28, 1.03, 22.01], [5.29, 4.61, 22.04], [3.42, 0.04, 23.1], [3.51, 5.55, 23.1], [5.01, 9.42, 25.16], [5.3, 11.25, 24.4], [5.27, 6.26, 24.23], [0.72, 4.43, 36.22], [4.24, 3.52, 36.22], [2.85, 5.39, 35.5], [6.37, 8.24, 35.5], [5.67, 5.32, 35.21], [2.15, 2.64, 35.22], [0.73, 6.42, 34.64], [4.24, 7.22, 34.64], [2.17, 4.39, 33.44], [5.69, 3.56, 33.44], [4.29, 5.43, 32.69], [0.77, 8.2, 32.69], [0.12, 5.39, 32.4], [3.64, 2.56, 32.4], [2.22, 6.39, 31.63], [5.75, 7.24, 31.63], [3.82, 4.36, 30.53], [0.27, 3.59, 30.53], [5.89, 5.4, 29.69], [2.39, 8.2, 29.74], [1.75, 5.35, 29.44], [5.28, 2.6, 29.41], [3.83, 6.4, 28.76], [0.33, 7.18, 28.72], [5.32, 4.35, 27.38], [1.8, 3.5, 27.37], [0.36, 5.43, 26.82], [3.81, 8.12, 26.88], [3.18, 5.37, 26.7], [6.73, 2.52, 26.55], [5.3, 6.46, 25.87], [1.77, 7.06, 25.61], [0.72, 10.11, 36.22], [4.24, 9.2, 36.22], [2.85, 11.06, 35.5], [6.37, 2.57, 35.5], [5.67, 11.0, 35.21], [2.15, 8.31, 35.22], [0.73, 0.74, 34.64], [4.24, 1.54, 34.64], [2.17, 10.07, 33.44], [5.69, 9.24, 33.44], [4.29, 11.1, 32.69], [0.77, 2.53, 32.69], [0.12, 11.07, 32.4], [3.64, 8.24, 32.4], [2.22, 0.71, 31.63], [5.75, 1.57, 31.63], [3.81, 10.05, 30.54], [0.28, 9.25, 30.54], [5.89, 11.09, 29.74], [2.35, 2.56, 29.75], [1.74, 11.04, 29.49], [5.28, 8.26, 29.43], [3.81, 0.81, 28.78], [0.33, 1.55, 28.68], [5.3, 10.02, 27.55], [1.76, 9.26, 27.6], [0.36, 11.13, 26.96], [3.92, 2.49, 26.72], [3.17, 11.12, 26.75], [6.76, 8.21, 26.62], [5.32, 0.64, 25.93], [1.81, 1.56, 25.62]], "largest_force_eV_per_A": 0.027}, "notes_on_the_results": {"warnings": ["The joined cell has rearranged, moving an atom of Cu in YCuO₂ by 1.5 Å, and another search could end elsewhere.", "The crystals have begun to react or mix, and the values include that. These atoms have lost at least half of their shortest bonds to their own crystal, and are bonded to the other: 1 Cu of YCuO₂ (from O to Si), 2 O of YCuO₂ (from Cu to Si) and 1 Cu of YCuO₂ (from O to Pd)."]}, "run_times": ["structure search with the learned potential PET-MAD and D3 (160 atoms): 316 s on 16 vCPUs (AMD EPYC).", "r²SCAN+rVV10 potentials and edges of a bulk crystal in our DFT code (8 atoms): 6 s on 16 vCPUs (AMD EPYC).", "HSE06 band edges of a bulk crystal in our DFT code (8 atoms): 12 s on 16 vCPUs (AMD EPYC).", "r²SCAN+rVV10 relaxation of a slab in our DFT code, 3 runs (64 to 160 atoms): 52 to 769 s each on 16 vCPUs (AMD EPYC).", "r²SCAN+rVV10 single point of a slab in our DFT code (160 atoms): 387 s on 60 vCPUs (Intel Xeon).", "r²SCAN+rVV10 single point of a slab in our DFT code, 2 runs (64 to 96 atoms): 108 to 141 s each on 16 vCPUs (AMD EPYC)."]}